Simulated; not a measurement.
{"formula": "Ba7Nb(BO3)6", "space_group": "R-3", "property": "surface energy and band edges", "of": {"face": "(0 2 -2 1)", "terminations": ["2 O, with Ba at 0.45 Å, B at 0.55 Å, half a plane of O at 0.93 Å and B at 1.11 Å beneath it as cut", "half a plane of O, with B at 0.53 Å and B at 1.09 Å beneath it as cut"]}, "method": {"name": "r²SCAN on a slab", "program": "dft"}, "notes": ["The cut isn't flat, but goes round some atoms.", "The cut breaks 16.4 Ba–O (2.62 to 3.15 Å) and 3.1 B–O (1.37 to 1.42 Å) bonds per nm², for the two new faces together.", "The slab's two sides differ, so its energy and stress are their means, and any pair of numbers is in the order of the terminations.", "The slab is bare and stoichiometric. A learned potential (PET-OMat) chose its cut.", "The remaining notes are on the crystal's structure and ground state.", "r²SCAN can choose the wrong magnetic order, or give one to a crystal that really has none."], "caution": "Some of these results are doubtful; see the notes after them.", "values": {"mean_surface_energy_J_per_m2": null, "ionisation_energy_eV": null, "electron_affinity_eV": null}, "structure": {"cell": {"a": 13.136, "c": 9.599}, "sites": [["Ba", "3a", 0, 0, 0], ["Ba", "18f", 0.0384, 0.4677, 0.3057], ["Nb", "3b", 0, 0, 0.5], ["B", "18f", 0.0582, 0.1936, 0.2513], ["O", "18f", -0.0043, 0.7468, 0.7949], ["O", "18f", 0.0377, 0.1502, 0.3899], ["O", "18f", 0.0417, 0.8656, 0.1717]], "relaxed_in": "r²SCAN", "starting_structure": "a guess, made by putting other elements into another crystal's structure, and relaxing or resizing it with learned potentials", "slab": {"atoms": 160, "thickness_A": 24.5, "surface_cell": {"a": 9.92, "b": 9.92, "gamma": 97.1}}}, "ground_state": {"method": "r²SCAN", "program": "dft", "energy_above_hull_meV_per_atom": 9, "magnetic_order": "ferromagnetic", "kind_of_order_is_decided_in_this_method": false}, "notes_on_the_results": {"notes": ["As cut, the slab has an electric field inside, from a polar cut or from charge that passes between its sides, and it wasn't relaxed. Another termination of this face needn't have one. Such a field tilts a slab's levels, and makes its energy depend on its thickness. So its figures are unreliable, and none is given as a value.", "The remaining notes are on the crystal's structure and ground state.", "The magnetic order is undecided, since the lowest states are too close to rank with confidence. The spins lie 8.2 Å or more apart and hardly couple, so they would be paramagnetic at all but the lowest temperatures.", "Without a U, the gap in r²SCAN of a compound with moments on an open d shell can be several times too narrow."], "on_the_method": {"known_error": "None applies, since it gives no value."}}, "run_times": {"this_property": ["The learned potential PET-OMat, first guess at the structure, which DFT may not use (32 atoms): 17 s on 4 vCPUs (Intel Xeon).", "The learned potential PET-OMat, screening and relaxations of candidate slabs, 7 runs: from 11 s (at most 96 atoms) to 16 min (at most 200 atoms, 8 faces) on 16 vCPUs (AMD EPYC), summing to 44 min.", "r²SCAN single point, 18 runs (spin-polarised): from 15 s (32 atoms, 81 k-points) to 14 min (96 atoms, 49 k-points, cell with vacuum) on 16 vCPUs, summing to 73 min.", "r²SCAN single point, 2 runs (160 atoms, 36 k-points, spin-polarised, cell with vacuum): 18 to 21 min each on 32 vCPUs (Intel Xeon).", "r²SCAN relaxation in a fixed cell, 7 runs (spin-polarised, cell with vacuum): from 5.3 min (160 atoms, 6 k-points, 10 steps) to 8.4 min (192 atoms, 6 k-points, 8 steps) on 16 vCPUs (AMD EPYC), summing to 46 min.", "r²SCAN single point with band energies, 4 runs (spin-polarised): from 8 s (32 atoms, 3×3×3 k-mesh, bands at 1 k-point) to 19 min (192 atoms, 6 k-points, bands at 14 k-points, cell with vacuum) on 16 vCPUs, summing to 26 min.", "HSE06 single point with band energies (32 atoms, 3×3×3 k-mesh, bands at 3 k-points, spin-polarised): 91 s on 16 vCPUs (AMD EPYC).", "HSE06 single point, 2 runs (4 k-points, spin-polarised, cell with vacuum): 13 min (96 atoms) and 25 min (128 atoms) on 16 vCPUs (AMD EPYC).", "Together these used 82 vCPU-hours.", "These runs were for 6 cuts of its faces together."]}}